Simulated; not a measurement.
{"formula": "Mg2NbBO6", "space_group": "Pnma", "property": "effective masses", "method": {"name": "r²SCAN without spin–orbit coupling or phonons, as the bare bands' conductivity masses, averaged over each edge's carriers at 300 K", "program": "The DFT code and BoltzTraP2 26.3.1"}, "notes": ["A carrier's mass is the harmonic mean over directions.", "The distance to the next band is the least at one k-point, among the states within 0.1 eV of the edge.", "Coordinates of k are in the reciprocal axes of the conventional cell.", "The remaining notes are on the crystal's structure and ground state.", "In a wide-gap oxide of Ti, V, Nb, Ta, Mo or W, the gap in r²SCAN is typically 0 to 15% below the measured edge of absorption, by our tests."], "caution": "Some of these results are doubtful; see the notes after them.", "structure": {"cell": {"a": 10.1, "b": 8.736, "c": 4.496}, "sites": [["Mg", "8d", 0.1361, 0.0675, 0.0253], ["Nb", "4c", 0.419, 0.25, 0.0256], ["B", "4c", 0.2248, 0.25, 0.5954], ["O", "4c", 0.0821, 0.25, 0.7193], ["O", "4c", 0.2251, 0.25, 0.2757], ["O", "8d", 0.0389, 0.5859, 0.7584], ["O", "8d", 0.2096, 0.6169, 0.2431]], "relaxed_in": "r²SCAN", "starting_structure": "a guess, made by putting other elements into another crystal's structure, and relaxing or resizing it with learned potentials"}, "values": {"electron_mass_mₑ": 5.4, "electron_masses_by_direction_mₑ": {"along c": 3.8, "along b": 6.5, "along a": 7.1}, "electron_density_of_states_mass_mₑ": 6.2, "effective_density_of_conduction_states_at_300_K_per_cm3": 3.9e+20, "conduction_bottom_at": "Γ", "distance_to_the_next_conduction_band_eV": 0.0, "hole_mass_mₑ": 4.2, "hole_masses_by_direction_mₑ": {"along b": 3.1, "along c": 4.6, "along a": 5.7}, "hole_density_of_states_mass_mₑ": 6.4, "effective_density_of_valence_states_at_300_K_per_cm3": 4.1e+20, "valence_top_at": "near k = (0, 0, 0.37)", "distance_to_the_next_valence_band_eV": 0.0}, "ground_state": {"method": "r²SCAN", "program": "dft", "energy_above_hull_meV_per_atom": 1, "magnetic_order": "none"}, "notes_on_the_results": {"on_the_method": {"known_error": "We have no test on bands as narrow as its electrons' and holes', whose masses depend strongly on the functional, and whose real carriers often hop as small polarons."}}, "run_times": {"this_property": ["r²SCAN single point with band energies, 5 runs (40 atoms, 24 k-points): from 13 s (bands at 32 k-points) to 45 s (bands at 320 k-points) on 16 vCPUs (AMD EPYC), summing to 2.6 min.", "r²SCAN single point with band energies (40 atoms, 24 k-points, bands at 1 k-point): 18 s on 4 vCPUs (AMD EPYC).", "BoltzTraP2, band interpolation and Boltzmann transport (40 atoms, 17 bands, 443 irreducible k-points): 7 s on 4 vCPUs (Intel Xeon).", "Together these used 44 vCPU-minutes."]}}